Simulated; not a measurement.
{"formula": "Mg3Rh2", "space_group": "I4/mmm", "property": "orbital make-up of the electronic states", "method": {"name": "r²SCAN, with Löwdin's projections of the states", "program": "our DFT code", "known_error": "In our tests on 61 crystals, our DFT code and VASP agreed within 0.05 eV on a centre and 1 point on a share nine times in ten, but another choice of orbitals often changes a share by 10 to 60% of itself, and typically moves a centre by 0.1 eV, or by 0.3 for an early metal's d and 0.7 for a metal's p."}, "notes": ["Our DFT code projects the states on free atoms' orbitals, made orthogonal by Löwdin's method, and our own script averages over energy, so counts and shares are approximate.", "A shell's centre is the mean energy of the middle 80% of its filled states, over all its element's atoms, and its marks are the means around their 10% and 90% points. Its count includes its share of the bonds, so a formally empty shell has one too.", "Energies are from the Fermi level, and states are counted down to −12 eV. A shell may have gaps between its marks, so its centre is a mean and needn't be a level. Weight in a distant band can pull a mark far out, and the centre too.", "Densities of states are of both spins, and are converged to about 5%, except beside narrow peaks and in dips. Those at the Fermi level are averaged over about 0.1 eV, so beside a steep edge they take in its tail."], "caution": "Some of these results are doubtful; see the notes after them.", "structure": {"cell": {"a": 3.163, "c": 15.913}, "sites": [["Mg", "2a", 0, 0, 0], ["Mg", "4e", 0, 0, 0.185], ["Rh", "4e", 0, 0, 0.4012]], "relaxed_in": "r²SCAN", "starting_structure": "a guess, made by putting other elements into another crystal's structure, and relaxing or resizing it with learned potentials"}, "values": {"filled_shells": {"Rh 4d": {"electrons_per_atom": 8.9, "centre_eV": -1.84, "lower_mark_eV": -3.3, "upper_mark_eV": -0.7}}, "states_at_the_fermi_level_per_eV_per_atom": 0.36, "mean_states_per_eV_per_atom_in_ranges_from_the_fermi_level": {"−1.5 to 0 eV": 1.16, "−0.3 to 0 eV": 0.37, "0 to 0.3 eV": 0.35, "0 to 1.5 eV": 0.28}, "shares_at_the_fermi_level_percent": {"Rh 4d": 43, "the rest": 57}, "states_at_the_fermi_level_per_eV_per_atom_of_its_element": {"Rh 4d": 0.38}}, "ground_state": {"method": "r²SCAN", "program": "our DFT code", "energy_above_hull_meV_per_atom": 0, "magnetic_order": "none"}, "notes_on_the_results": {"notes": ["Within 1.5 eV of the Fermi level the density of states, per eV and atom and averaged over about 0.1 eV, is highest (1.86) at −0.80 eV. It stays above half of that from −2.88 to −0.58 eV, which reaches beyond those 1.5 eV. Within 1.5 eV of the Fermi level it is lowest (0.20) at +0.75 eV.", "The rest of the states lies in shells that aren't named, such as most elements' outer s, or in no orbital, as between the atoms. At the Fermi level it is so large that the named shells are a poor description. Most metals' empty p shells aren't projected on, so their neighbours' counts and shares take in part of that weight."]}, "run_times": {"this_property": ["Our DFT code, r²SCAN single point with density of states (5 atoms, 11×11×11 k-mesh, 21×21×21 k-mesh for the density of states): 13 s on 16 vCPUs (AMD EPYC)."]}}